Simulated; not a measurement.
{"material": "amorphous Si₅₂Al₃₇Sc₁₁ oxide", "family": "silicate, aluminate and oxynitride glasses", "design": {"Al": 37, "Mg": 0, "Sr": 0, "La": 0, "Y": 0, "Sc": 11, "Ta": 0, "Ti": 0, "nitrogen": 0}, "nominal_atomic_percent": {"Si": 18.84, "Al": 13.41, "Sc": 3.99, "O": 63.77}, "method": "One small cell of this glass, which a learned potential quenched from the melt. r²SCAN in the DFT code relaxed the atoms without spin, in a cell whose volume the potential had set, and HSE06 was run on the result. A gap lies between a cell's highest filled and lowest empty levels at Γ, so tail and defect states count. The formation energy is from the elements' crystals and O₂ and N₂ molecules, with no correction. The quench is many orders of magnitude faster than any real melt's, and the glass has no hydrogen or pores, so a deposited film may be denser or lighter. This composition may crystallise or unmix when it is really melted.", "check_against_measurements": "None of these values has been checked against measurements.", "atoms_in_the_cell": {"Al": 11, "O": 51, "Sc": 3, "Si": 15}, "shows_crystalline_order": false, "formation_energy_ev_per_atom": -3.062, "r2scan_gap_ev": 4.405, "hse06_gap_ev": 5.69, "relaxation": {"converged": true, "steps": 9, "energy_change_ev": -0.105, "largest_force_left_ev_per_angstrom": 0.022}, "structure_from_the_learned_potential": {"cubic_cell_side_angstrom": 10.28, "positions_angstrom": {"Al": [[8.646, 3.49, 7.834], [0.863, 1.741, 3.797], [9.483, 2.444, 0.797], [1.462, 4.986, 4.958], [4.997, 9.436, 7.177], [4.83, 7.729, 2.823], [6.782, 3.897, 5.26], [4.97, 9.057, 0.199], [3.659, 3.081, 5.123], [3.273, 9.946, 2.983], [3.503, 4.394, 7.684]], "O": [[2.39, 4.323, 9.024], [6.148, 7.902, 0.812], [3.189, 3.842, 3.588], [2.392, 5.007, 1.374], [9.561, 2.044, 7.746], [0.487, 1.935, 10.053], [0.406, 5.701, 10.179], [3.994, 8.941, 1.652], [6.383, 7.568, 3.847], [2.332, 1.801, 5.265], [5.82, 0.668, 7.42], [8.766, 9.683, 6.74], [9.033, 4.931, 6.965], [8.221, 6.375, 0.437], [4.502, 6.064, 2.532], [8.732, 3.948, 9.563], [0.544, 6.358, 5.691], [4.478, 2.976, 7.116], [4.514, 8.543, 8.784], [4.318, 0.987, 3.323], [3.502, 9.915, 6.395], [8.042, 3.838, 4.057], [1.771, 1.155, 7.785], [9.309, 4.131, 1.608], [3.69, 8.507, 4.017], [9.261, 9.225, 4.169], [1.69, 0.294, 3.174], [7.952, 8.654, 9.255], [9.951, 1.827, 2.402], [2.722, 6.859, 9.737], [9.857, 1.283, 4.959], [5.469, 2.867, 4.549], [9.652, 7.469, 7.743], [6.141, 2.581, 9.276], [9.448, 5.952, 3.283], [5.821, 8.109, 6.4], [1.053, 9.663, 5.885], [0.464, 3.762, 4.039], [5.628, 0.345, 0.15], [2.831, 7.412, 7.093], [4.516, 5.763, 8.136], [6.98, 0.897, 3.479], [2.24, 6.156, 3.869], [7.983, 1.485, 0.705], [2.696, 4.371, 6.081], [5.829, 2.506, 1.739], [8.467, 8.708, 1.673], [7.081, 3.081, 6.908], [10.219, 9.929, 8.844], [8.183, 7.033, 5.582], [6.101, 5.481, 5.542]], "Sc": [[8.628, 0.353, 2.644], [2.303, 7.881, 5.32], [8.442, 7.572, 3.442]], "Si": [[9.736, 10.067, 5.486], [5.677, 1.793, 3.235], [5.846, 2.234, 7.696], [2.022, 5.426, 10.135], [3.151, 5.254, 2.793], [3.669, 7.104, 8.42], [9.352, 4.358, 3.311], [6.377, 1.728, 0.39], [9.429, 6.411, 6.535], [9.135, 8.954, 8.163], [6.486, 7.028, 5.449], [0.356, 1.239, 8.623], [9.231, 5.151, 0.247], [2.206, 0.561, 6.354], [7.718, 7.939, 0.426]]}}, "structure_relaxed_by_dft": {"cubic_cell_side_angstrom": 10.28, "positions_angstrom": {"Al": [[8.616, 3.489, 7.856], [0.87, 1.739, 3.751], [9.46, 2.457, 0.782], [1.455, 4.956, 4.962], [5.013, 9.456, 7.201], [4.779, 7.71, 2.917], [6.773, 3.912, 5.266], [4.974, 9.028, 0.211], [3.65, 3.059, 5.104], [3.268, 9.948, 2.998], [3.507, 4.376, 7.68]], "O": [[2.425, 4.299, 9.035], [6.162, 7.843, 0.682], [3.175, 3.812, 3.566], [2.386, 5.025, 1.382], [9.532, 2.046, 7.743], [0.487, 1.968, 10.051], [0.427, 5.653, 10.135], [4.059, 8.912, 1.712], [6.37, 7.583, 3.875], [2.306, 1.799, 5.239], [5.891, 0.658, 7.453], [8.793, 9.683, 6.714], [8.982, 4.955, 7.021], [8.287, 6.41, 0.415], [4.496, 6.051, 2.586], [8.732, 3.919, 9.595], [0.522, 6.303, 5.718], [4.476, 2.941, 7.129], [4.484, 8.549, 8.779], [4.356, 0.944, 3.376], [3.551, 10.024, 6.435], [8.049, 3.888, 4.082], [1.757, 1.221, 7.774], [9.31, 4.141, 1.617], [3.613, 8.494, 4.065], [9.334, 9.148, 4.163], [1.69, 0.305, 3.125], [7.999, 8.697, 9.244], [9.955, 1.838, 2.371], [2.73, 6.846, 9.716], [9.808, 1.235, 4.851], [5.466, 2.883, 4.541], [9.68, 7.481, 7.737], [6.147, 2.574, 9.293], [9.481, 5.984, 3.262], [5.829, 8.118, 6.426], [1.071, 9.695, 5.882], [0.451, 3.763, 4.029], [5.625, 0.323, 0.171], [2.812, 7.449, 7.054], [4.489, 5.779, 8.071], [7.019, 0.932, 3.478], [2.226, 6.133, 3.887], [7.969, 1.481, 0.729], [2.697, 4.339, 6.072], [5.787, 2.486, 1.741], [8.405, 8.719, 1.681], [7.064, 3.093, 6.92], [10.25, 9.957, 8.827], [8.18, 7.026, 5.584], [6.081, 5.487, 5.552]], "Sc": [[8.659, 0.368, 2.675], [2.203, 7.839, 5.301], [8.426, 7.565, 3.416]], "Si": [[9.752, 10.047, 5.455], [5.682, 1.793, 3.237], [5.849, 2.225, 7.718], [2.043, 5.409, 10.129], [3.142, 5.241, 2.801], [3.651, 7.113, 8.388], [9.354, 4.387, 3.311], [6.365, 1.71, 0.408], [9.41, 6.409, 6.551], [9.175, 8.974, 8.148], [6.486, 7.035, 5.47], [0.359, 1.275, 8.625], [9.251, 5.147, 0.245], [2.218, 0.594, 6.366], [7.73, 7.954, 0.392]]}}, "run_times": ["a learned potential's quench at 7 K/ps in LAMMPS, 4 melts to a run, 4 runs (400 to 403 atoms): 4,934 to 4,991 s each on 4 vCPUs (AMD EPYC).", "a learned potential's quench of 6 small cells in LAMMPS (80 atoms): 212 s on 4 vCPUs (AMD EPYC).", "r²SCAN relaxation, 6 runs (80 atoms): 25 to 74 s each on 16 vCPUs (AMD EPYC, Intel Xeon).", "r²SCAN single point, 6 runs (80 atoms): 6 to 15 s each on 16 vCPUs (AMD EPYC, Intel Xeon).", "HSE06 single point, 6 runs (80 atoms): 13 to 32 s each on 16 vCPUs (AMD EPYC, Intel Xeon)."]}